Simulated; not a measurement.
{"property": "local vibrational modes of a defect", "host": "cubic BN", "formula": "BN", "defect": "an interstitial B", "symbol": "B_i", "charge": "-1", "space_group_of_the_host": "F-43m", "series": ["Local modes of an interstitial atom in cubic BN", "Local modes of B_i in cubic BN, by charge", "Local modes of B_i(-1) across hosts"], "method": "Every value is calculated by DFT, and not measured, in the plane-wave PAW program VASP 6.6.1, and is in the meta-GGA r²SCAN unless it's under another method's name. The cell has 96 sites, on the lattice of r²SCAN in our DFT code, with one mean-value k-point, a cutoff of 500 eV and the PAW files B_GW and N_GW_new. Its charge has a uniform background, and its forces no correction for that. Each run began with a rough one in PBEsol, from neutral atoms, whose mismatch in charge can set off a BRMIX warning there. The form and spin that it starts from were the lowest at this charge in HSE06, in a search of many sites, shapes and spins in our DFT code, in which this charge is stable for some Fermi levels. That leaves out states whose carrier spreads into the host's bands. Such a search misses a lower form in about 4% of cases. r²SCAN relaxed that start, and moved the light atom (B#1) by ±0.02 Å along three axes. The other force constants began as the perfect supercell's in r²SCAN, with guessed springs for new bonds. Those that a local mode needs were then calculated, by further moves along it, until at least 95% of it lay along calculated moves. That analysis is by our own code. To compare methods, the screened hybrid HSE06 and the GGAs PBEsol and RPBE were each set to relax the defect in that cell, and to move it there along the highest of those modes, up to three (only the highest of a degenerate set), allowing for a small change in their shape. All keep that one lattice. Each method's own would change its values. There is no dispersion term, spin–orbit coupling, temperature or zero-point expansion of the lattice.", "lab_check": "For modes of heavier atoms, r²SCAN passed a check against 45 measured lines in semiconductors, with none in an oxide. It found no mode for one. Its harmonic values of the rest were 2.0% off on average and 9% at worst, and its changes between defects in one host were 8% off, with the right sign in 269 of the 270 that were over 3%. HSE06 was about 2% off, and PBEsol and RPBE 3 to 4% too low. Over both H and heavier atoms, 45 isotope shifts were 4.6% off. Most of the measured lines were read in abstracts, reviews and tables, and no mode in a gap of the host's bands was among them.", "known_error": "In 95 defects in oxides, nitrides and other crystals with wide gaps, a cell of about twice this size changed local modes by 0.5% on average and 2.6% at most, but for one that relaxed otherwise. A 2×2×2 k-mesh changed those of about 120 defects by 0.2% on average and 3% at most. Harder PAW files at 950 eV changed 115 defects' modes by 0.5% on average and 7% at most. Moving every atom changed three defects' by at most 0.2%. A mode near a band's edge can count as local in one cell and not in another, and one can be missed if it's weakly localised, above all in a gap, or if it lies mostly on a displaced neighbour. Under 1,000 cm⁻¹ HSE06's values, which come from its forces, are now and then rough. ", "definitions": "A local mode here lies outside the perfect crystal's phonon bands (over 1% above their top, or in a gap and 2.5% clear of them), and has at least 30% of its kinetic energy on the light atoms and their neighbours. The defect's other atoms may have modes of their own, which are given apart, and only where they were calculated and lie over 2% above the bands. The point group is that of the atoms within about 3 Å of the defect, to 0.05 Å. Modes that it makes degenerate are given as one, at their mean, since the cell's shape and its k-points can split them, and can lower the point group too. Wavenumbers are harmonic unless they're called anharmonic, and are for each element's commonest isotope. Whether a mode shows in infrared absorption or Raman scattering isn't calculated. A light atom's force constants and own wavenumbers are with every other atom held, along its three principal axes, and aren't lines of a spectrum. Its quartiles are those of the wavenumbers among which its kinetic energy along that axis is shared once all atoms move. Inside the host's bands these are rough, since they rest mostly on the perfect crystal's force constants, and are no sharp lines. A small v is a vacancy.", "structure_in_r²SCAN": {"shape": "One B lies 0.59 Å from a 4-fold site of N, with 1 N at 1.32 Å and 2 B at 1.52 Å. Of the host's other atoms, these have drawn apart: N–B from 1.56 to 2.35 Å and N–B from 1.56 to 2.33 Å.", "point_group": "Cs, but within 0.15 Å of C2v", "atoms_Å": {"B#1": "0.000 0.000 0.000", "N#2": "0.026 -1.317 0.044", "B#3": "1.012 0.547 -0.994", "B#4": "-1.003 0.541 1.006", "B#5": "0.952 -1.724 0.961", "B#6": "-0.905 -1.708 -0.893"}, "largest_force_left_eV/Å": 0.006}, "electrons_in_r²SCAN": {"net_spin_μB": 0, "least_gap_within_one_spin_at_the_k_point_eV": 1.79, "energies_of_other_net_spins_above_it_unrelaxed_eV": {"2 μB": 1.87}}, "top_of_the_host's_phonon_bands_in_r²SCAN": "1312 cm⁻¹, from the force constants of a perfect cell of 216 sites. Those lack the long-range field of the longest longitudinal optical waves, which may lie higher, or in a gap. Without that field a gap among the optical bands can also close, and a mode in it then isn't listed.", "local_modes": [{"r²SCAN_wavenumber_cm⁻¹": 1701, "degeneracy": 1, "lies": "30% above the host's phonon bands", "motion": "It mainly stretches N#2–B#1.", "shares_of_its_kinetic_energy": {"B#1": 0.51, "N#2": 0.45}, "moves_for_a_longest_of_1": {"B#1": "-0.01 1.00 -0.05", "N#2": "0.13 -0.82 0.14", "B#3": "-0.08 -0.02 0.08", "B#4": "0.06 -0.01 -0.06", "B#5": "-0.09 0.06 -0.10", "B#6": "-0.04 0.00 -0.04"}, "changes_of_bonds_with_those_moves": {"B#1–N#2": 1.82, "B#1–B#4": -0.41, "B#1–B#3": -0.49}, "direction_of_B#1's_move": "3° from a ⟨100⟩ direction", "isotopes_in_r²SCAN": [{"change": "¹⁰B in place of ¹¹B at B#1", "wavenumber_cm⁻¹": 1744, "shift_cm⁻¹": 43.2}, {"change": "¹⁵N in place of ¹⁴N at N#2", "wavenumber_cm⁻¹": 1675, "shift_cm⁻¹": -25.6}], "by_method_cm⁻¹": {"r²SCAN": 1701, "HSE06": 1709, "PBEsol": 1662, "RPBE": 1667}, "methods'_range_as_%_of_their_mean": 2.8}, {"r²SCAN_wavenumber_cm⁻¹": 1542, "degeneracy": 1, "lies": "18% above the host's phonon bands", "motion": "It's mostly a motion of other atoms, with under a tenth of its kinetic energy on B#1.", "shares_of_its_kinetic_energy": {"N#2": 0.54, "B#5": 0.22, "B#6": 0.15, "B#1": 0.03}, "moves_for_a_longest_of_1": {"B#1": "0.04 0.23 -0.06", "N#2": "-0.70 -0.14 -0.70", "B#3": "-0.08 -0.03 0.03", "B#5": "0.48 -0.24 0.48", "B#6": "0.40 0.21 0.40"}, "changes_of_bonds_with_those_moves": {"B#1–N#2": 0.33, "B#1–B#3": -0.24}, "isotopes_in_r²SCAN": [{"change": "¹⁰B in place of ¹¹B at B#1", "wavenumber_cm⁻¹": 1543, "shift_cm⁻¹": 1.2}, {"change": "¹⁵N in place of ¹⁴N at N#2", "wavenumber_cm⁻¹": 1514, "shift_cm⁻¹": -28.1}], "by_method_cm⁻¹": {"r²SCAN": 1542, "HSE06": 1541, "PBEsol": 1508, "RPBE": 1516}, "methods'_range_as_%_of_their_mean": 2.3}, {"r²SCAN_wavenumber_cm⁻¹": 1520, "degeneracy": 1, "lies": "16% above the host's phonon bands", "shares_of_its_kinetic_energy": {"B#1": 0.52, "B#4": 0.23, "B#3": 0.23}, "moves_for_a_longest_of_1": {"B#1": "0.71 -0.04 -0.70", "N#2": "0.06 0.02 0.01", "B#3": "-0.44 -0.24 0.44", "B#4": "-0.45 0.24 0.44"}, "changes_of_bonds_with_those_moves": {"B#1–B#4": 1.62, "B#1–B#3": -1.59}, "direction_of_B#1's_move": "2° from a ⟨110⟩ direction", "isotopes_in_r²SCAN": [{"change": "¹⁰B in place of ¹¹B at B#1", "wavenumber_cm⁻¹": 1559, "shift_cm⁻¹": 39.4}], "by_method_cm⁻¹": {"r²SCAN": 1520, "HSE06": 1522, "PBEsol": 1460, "RPBE": 1486}, "methods'_range_as_%_of_their_mean": 4.2}], "light_atoms_in_r²SCAN": [{"atom": "B#1", "neighbours_Å": {"N#2": 1.318, "B#4": 1.52, "B#3": 1.52}, "principal_axes": [{"axis": "0.02 -1.00 0.04", "force_constant_eV/Å²": 70.8, "own_wavenumber_cm⁻¹": 1323, "quartiles_cm⁻¹": [580, 1700, 1700]}, {"axis": "0.72 -0.02 -0.70", "force_constant_eV/Å²": 54.9, "own_wavenumber_cm⁻¹": 1164, "quartiles_cm⁻¹": [460, 1520, 1520]}, {"axis": "0.70 0.04 0.71", "force_constant_eV/Å²": 15.4, "own_wavenumber_cm⁻¹": 617, "quartiles_cm⁻¹": [430, 600, 740]}]}], "bonds_by_method_Å": {"B#1–N#2": {"r²SCAN": 1.318, "HSE06": 1.319, "PBEsol": 1.325, "RPBE": 1.326}}, "host_crystal": {"primitive_cell_Å": ["1.8049 -1.8049 0.0000", "-1.8049 0.0000 -1.8049", "1.8049 1.8049 0.0000"], "supercell_matrices": {"96 sites": [[2, -2, 0], [4, 3, 3], [-2, 1, 3]]}}, "run_times": ["r²SCAN relaxation, force constants and local modes, in VASP, in the small cell (97 atoms): 1,114 s on 16 vCPUs (Intel Xeon).", "HSE06 relaxation and displacements, in VASP, in the small cell (97 atoms): 925 s on 16 vCPUs (AMD EPYC).", "PBEsol relaxation and displacements, in VASP, in the small cell (97 atoms): 270 s on 16 vCPUs (Intel Xeon).", "RPBE relaxation and displacements, in VASP, in the small cell (97 atoms): 262 s on 16 vCPUs (AMD EPYC).", "r²SCAN single point at another spin, in VASP, in the small cell (97 atoms): 94 s on 16 vCPUs (Intel Xeon)."]}